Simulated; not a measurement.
{"what": "One Ne atom of 25 eV hits Si(100)-(2×1), with one F on each dimer atom, along the normal, as an ion from a plasma would", "aimed_at": "point 1 of an evenly scattered sequence", "series": "Other records change one of the energy, the projectile, the angle, the aim and the surface.", "method": "Born–Oppenheimer dynamics on r²SCAN forces from plane-wave PAW DFT in VASP, at a cutoff of 400 eV, with the PAW files Si_GW, H_GW, F_GW_new and Ne_GW, the Γ point, Gaussian smearing of 0.08 eV and no dipole correction. Our script moved the atoms by velocity Verlet, with a varying time step. The slab was relaxed in r²SCAN, to forces of 0.02 eV/Å, and starts at rest, with no thermal or zero-point motion. The Ne arrives as a neutral atom with 25 eV far from the surface, and stands for an ion that has been neutralised on its way in. The atoms at the slab's back are on weak springs, with friction and a mass of at least 16 daltons, so that they take up the shock as a deep solid would. Atoms over 6.1 Å to the side of the first contact have a weaker friction, which takes up what would have spread sideways, unless the projectile has touched them or they're off their sites. Spin-polarised states are tried as atoms come loose. They're also tried every 70 steps while a bond is broken. If a trial's state is lower, and the atom or group that gains the moment is loose, that gets the difference back as motion, having been pulled back by too high a state. Otherwise the difference is lost. Whatever comes clear of the slab is taken out of the cell, and its energy is corrected for the rest of its way by calculating it and the slab apart. The run ends 60 fs after the last atom had 1 eV or was on its way out, or at a limit of time or steps. It goes on for up to 510 fs after the hardest collision while a halogen, or a projectile heavier than He, is driven in and most of the energy is potential, since it may then rebound. If a bond has changed, an atom other than H is over 2 Å from its place, or the slab has gained or lost an atom, it's then relaxed with its back held, which is a sudden quench.", "surface": "The slab was cut from the bulk crystal, with 7 atomic layers and an H-capped back. The lowest 2 layers and their H are held. For this impact it was repeated sideways, to 2 times the area and thickened by 2.7 Å of its crystal. The cell is Si₁₄₄F₁₆H₃₂, over 236 Å², and 13.2 Å thick. Here only 64 atoms count as its back, and the rest are free.", "known_errors": "This is one trajectory, and no yield or mean. The first collision changes smoothly with the aim and the energy, but what leaves and what damage stays can change wholly with a shift of a few tenths of an Å, as a real surface's vibrations would bring. The surface is undamaged, where one under a plasma is soon disordered. The electrons stay in their ground state, so an ion's neutralisation energy and any heating of the electrons are left out. Along the part of its path that lies no more than 1 Å outside the slab, Lindhard and Scharff's formula puts the projectile's loss to them at 2.4 eV (10% of its energy), which is only a rough guide for so slow an atom. The usual cells' sizes and frictions were tested with the learned potential NEP89 and a ZBL repulsion, on 780 impacts of Ar at 25 to 75 eV on 13 surfaces, against cells of about 800 to 1,500 atoms, which for the amorphous ones were wider but no deeper. The projectile's fate was the same in 97%, and the energy that it kept differed by a mean 0.4% of the impact's. Where either cell lost an atom off its top, both lost as many in about 70%. The counts of broken bonds differed by 28% of their mean. This sort of impact hasn't been checked against measurements.", "depths": "Depths count down from the host's top, which is the highest atom of its own elements in the slab at rest, outside any loose molecule, and are negative above that. Bonds are judged by distance.", "first_atoms_near_the_line_of_flight_in_r²SCAN": [{"atom": "Si", "depth_Å": 2.46, "off_the_line_by_Å": 1.31, "bonded_to": "4 Si", "its_shortest_bond_Å": 2.37}, {"atom": "Si", "depth_Å": 3.85, "off_the_line_by_Å": 0.63, "bonded_to": "4 Si", "its_shortest_bond_Å": 2.37}, {"atom": "Si", "depth_Å": 5.28, "off_the_line_by_Å": 1.89, "bonded_to": "4 Si", "its_shortest_bond_Å": 2.34}, {"atom": "Si", "depth_Å": 8.01, "off_the_line_by_Å": 1.31, "bonded_to": "4 Si", "its_shortest_bond_Å": 2.34}], "outcome_in_r²SCAN": "The Ne is still trapped at the end, and once relaxed lies 2.9 Å beneath the host's top, 2.67 Å from the nearest Si. Nothing leaves within 557 fs. Once relaxed, atoms of the slab that have moved by over 1 Å: 2 Si (the deepest began 3.8 Å beneath the host's top). The furthest move is 2.06 Å. Bonds between its remaining atoms that are broken: 2 Si–Si. New ones: none.", "the_trajectory_in_r²SCAN": {"fs": 557, "steps": 232, "the_projectile's_greatest_depth_Å": 3.58, "its_closest_approaches_Å": {"F": 2.1, "Si": 1.3}, "falls_to_a_lower_electronic_state": ["0.16 eV at 80 fs", "0.01 eV at 287 fs", "0.03 eV at 500 fs"], "greatest_kinetic_energy_of_one_of_the_slab's_atoms_eV": {"Si": {"in_the_trajectory": 10.43, "from_a_head-on_collision_of_two_free_atoms": 24.33}, "F": {"in_the_trajectory": 0.26, "from_a_head-on_collision_of_two_free_atoms": 24.98}}, "where_the_energy_is_at_the_end_eV": {"the_motion_of_all_that_left": 0.0, "the_motion_of_all_that_stayed": 3.71, "potential_energy": 9.74, "taken_up_by_friction": 11.47, "lost_in_changes_of_electronic_state": 0.2, "lost_by_the_total's_error": -0.12}, "some_steps": {"columns": ["fs", "the projectile's depth, Å", "its kinetic energy, eV", "its nearest atom, Å", "the slab's kinetic energy, eV", "the potential energy, eV"], "rows": [[0.8, -3.44, 24.99, "F 2.84", 0.0, 0.01], [5.0, -2.79, 24.93, "F 2.44", 0.0, 0.07], [9.3, -2.14, 24.72, "F 2.18", 0.0, 0.27], [13.5, -1.49, 24.56, "F 2.10", 0.02, 0.42], [17.7, -0.84, 24.62, "F 2.24", 0.05, 0.34], [22.0, -0.19, 24.4, "F 2.56", 0.06, 0.53], [26.3, 0.46, 23.44, "Si 2.37", 0.07, 1.48], [30.7, 1.11, 21.42, "Si 1.87", 0.14, 3.41], [45.9, 2.77, 4.32, "Si 1.30", 6.49, 14.2], [69.8, 2.49, 0.75, "Si 2.07", 14.34, 9.86], [214.7, 3.55, 0.51, "Si 2.03", 4.17, 13.45], [343.7, 3.03, 0.72, "Si 2.42", 4.16, 10.88], [532.7, 2.73, 0.14, "Si 2.41", 3.75, 9.83]]}}, "the_hardest_collision": {"about": "The step with the greatest force on the projectile, before anything had left. Its potential energy counts from the slab at rest and the projectile far away, and is a single point in each method on r²SCAN's structures. ", "fs": 45.9, "depth_Å": 2.77, "nearest_atom": "Si", "distance_Å": 1.3, "r²SCAN_force_eV_per_Å": 29.7, "the_projectile's_kinetic_energy_eV": 4.32, "potential_energy_eV": {"r²SCAN": 14.2, "r²SCAN+rVV10": 14.09, "PBEsol": 13.74, "RPBE": 14.81}, "the_methods'_spread": "1.07 eV, which is 4% of the impact's energy"}, "afterwards": {"about": "The slab was relaxed in r²SCAN to forces of 0.06 eV/Å, which can leave a few tenths of an eV of strain. The lasting energy is that of this slab over the untouched slab's and the free projectile's. The other methods' are single points on r²SCAN's structures. One k-point couples the damage to its periodic images, so each method's value includes +0.51 eV, by which a shifted 2×2 mesh changes r²SCAN's on the same structures.", "lasting_energy_eV (negative is downhill)": {"r²SCAN": 7.11, "r²SCAN+rVV10": 7.04, "PBEsol": 6.31, "RPBE": 6.82}, "methods_on_its_sign": "they agree", "starting_places_with_no_like_atom_within_1_Å": "2 Si", "the_projectile's_place": "-1.04 -0.28 -2.92", "the_furthest_moves_of_over_1_Å": ["Si from -0.51 -0.37 -3.85 to -0.50 -0.35 -5.91", "Si from -1.87 -1.72 -2.46 to -2.40 -2.31 -1.84"]}, "starting_structure": {"about": "36 atoms at and beneath the first contact, relaxed in r²SCAN. All places are in Cartesian Å, with x and y from the aim, and z from the host's top. The line of flight crosses x = y = 0 at z = 3.50.", "cell": [[10.872, 10.872, 0.0], [-10.872, 10.872, 0.0], [0.0, 0.0, 27.2]], "r²SCAN_gap_on_these_k-points_eV": 1.16, "atoms": ["F -2.00 1.12 1.52", "F 0.72 3.84 1.52", "F -4.72 -1.60 1.52", "F 0.96 -1.85 1.51", "F 3.68 0.87 1.51", "F -1.75 -4.56 1.51", "Si 1.35 -2.23 0.00", "Si -2.38 1.50 0.00", "Si 4.07 0.49 0.00", "Si 0.34 4.22 0.00", "Si 3.06 -3.94 0.00", "Si -1.37 -4.94 0.00", "Si -4.09 3.21 0.00", "Si -5.09 -1.22 0.00", "Si -0.57 2.41 -1.19", "Si -3.29 -0.31 -1.19", "Si 2.26 -0.42 -1.20", "Si -0.45 -3.14 -1.20", "Si 4.98 2.30 -1.20", "Si 2.15 5.13 -1.20", "Si 0.85 1.00 -2.46", "Si -1.87 -1.72 -2.46", "Si 3.56 3.71 -2.46", "Si 3.57 -1.73 -2.67", "Si -1.87 3.71 -2.67", "Si 0.85 -4.44 -2.67", "Si -4.59 0.99 -2.67", "Si -0.51 -0.37 -3.85", "Si 2.21 2.35 -3.85", "Si -3.23 -3.08 -3.85", "Si 2.21 -3.08 -4.00", "Si -3.23 2.35 -4.00", "Si 0.83 -1.70 -5.28", "Si -1.84 0.97 -5.28", "Si 3.55 1.02 -5.28", "Si 0.88 3.69 -5.28"]}, "run_times": ["r²SCAN relaxation in VASP (192 atoms): 1,748 s on 32 vCPUs (AMD EPYC).", "single points of a free atom or molecule in VASP, in several spin states (r²SCAN) (1 atoms): 35 s on 16 vCPUs (AMD EPYC).", "a leg of a r²SCAN trajectory in VASP, 5 runs (193 atoms): 6,004 to 7,849 s each on 32 vCPUs (AMD EPYC, Intel Xeon).", "single points in VASP (r²SCAN, r²SCAN+rVV10, PBEsol, RPBE), 3 runs (192 to 193 atoms): 455 to 1,344 s each on 32 vCPUs (AMD EPYC, Intel Xeon).", "single points of a free atom or molecule in VASP, in several spin states (r²SCAN, r²SCAN+rVV10, PBEsol, RPBE) (1 atoms): 72 s on 16 vCPUs (AMD EPYC).", "r²SCAN relaxation in VASP, after an impact (193 atoms): 5,183 s on 32 vCPUs (Intel Xeon).", "single point in VASP (r²SCAN), 2 runs (192 to 193 atoms): 1,005 to 1,269 s each on 32 vCPUs (AMD EPYC, Intel Xeon).", "r²SCAN single point in VASP, with Bader's charges by critic2 (192 atoms): 302 s on 32 vCPUs (Intel Xeon)."]}